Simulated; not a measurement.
{"material": "P4/nmm BiOF(001) on P4/nmm CaHCl(001)", "family": "junctions of semiconductors and insulators", "design": {"substrate": "CaHCl", "film": "BiOF", "fit": 1}, "method": "One abrupt interface between two stoichiometric slabs in vacuum, at 0 K, with the film strained to the substrate. Indices are on the axes of each space group's standard setting. Each crystal was relaxed beforehand in r²SCAN+rVV10 in VASP. The learned potential PET-MAD ranked its faces and endings, and with D3 chose the arrangement, and but for magnetic metals and some other magnets set the film's thinning and inner displacements and each slab's far face, which DFT holds as they are. r²SCAN+rVV10 in our DFT code (PAW, 480 eV, dipole correction) relaxed up to 6 Å on each side of the interface, and the same atoms of each slab alone, for up to three pairs of endings. The values are those of the pair with the highest work of separation less the cost of its two cuts, which is the potential's less what the bare slabs gain in DFT. Band edges are those of the unstrained bulk crystals in HSE06, plus any spin–orbit shift, lined up by the atoms' potentials in each slab's middle, and followed to the interface along any field there. The spin–orbit shifts of BiOF are HSE06's own, on that build. They're how far the whole zone's edges move, against the mean potential, when the coupling is turned on.", "check_against_measurements": {"summary": "The valence offsets were compared with published measurements on 103 pairs, whatever face was measured, and the conduction offsets on 40, many of them derived from measured gaps. They were 0.91 and 0.93 eV off (root mean square). Half of the valence offsets were within 0.38 eV, but 19 missed by over 1 eV, and the worst by 3.9 eV. Sorted afterwards, those with a face that is said to be made neutral by a partly filled plane, or with a warning of a field, did no better than predicting no change, and those with a gap of over 6 eV were about 1.2 eV off. The work and the dipole are unchecked. About a fifth of the library was added after this comparison: most of its magnets, ordered alloys and semimetals, every crystal of over 24 atoms, and those with Pr, Nd or a noble gas.", "properties": {"valence offset": {"bar": "missed, with a mean error in a change of 0.92 eV, against a bar of 0.35 and 1.76 for predicting no change", "least_change_taken_as_resolved": "0.95 eV"}, "conduction offset": {"bar": "missed, with a mean error in a change of 0.70 eV, against a bar of 0.35 and 1.42 for predicting no change", "least_change_taken_as_resolved": "0.95 eV"}}}, "warnings": ["Nothing tests how far the two crystals would react in time, or whether this interface could be grown. Other faces, endings or oxygen contents can give very different values."], "caution": "Some of these results are doubtful; see the notes after them.", "substrate": {"formula": "CaHCl", "space_group": "P4/nmm", "lattice_lengths_A": [3.808, 3.808, 6.808], "face": "(001)", "cells_in_the_ending": 1, "outer_planes_before_relaxing": "Cl, Ca at 1.1 Å, H₂ at 2.4 Å", "on_the_relaxed_bare_face": "each element's outermost atom lies at a depth of 0.0 Å for Cl, 1.1 Å for Ca and 2.5 Å for H", "hse06_gap_eV": 4.92, "r2scan_rvv10_gap_without_spin_orbit_coupling_eV": 4.17, "spin_orbit_coupling_included": false, "bare_ionisation_energy_eV": 7.13, "bare_electron_affinity_eV": 2.21}, "film": {"formula": "BiOF", "space_group": "P4/nmm", "lattice_lengths_A": [3.729, 3.729, 6.179], "face": "(001)", "cells_in_the_ending": 1, "outer_planes_before_relaxing": "F, Bi at 0.8 Å, O₂ at 2.1 Å", "on_the_relaxed_bare_face": "each element's outermost atom lies at a depth of 0.0 Å for F, 0.8 Å for Bi and 2.1 Å for O", "note": "The lattice lengths are the unstrained crystal's, and the bare levels the strained film's.", "hse06_gap_eV": 4.09, "r2scan_rvv10_gap_without_spin_orbit_coupling_eV": 3.78, "spin_orbit_coupling_included": true, "bare_ionisation_energy_eV": 7.5, "bare_electron_affinity_eV": 3.42}, "fit": "1 cell of BiOF(001) on 1 of CaHCl(001), with [010] along [100], in 14.5 Å² and 36 atoms; the film is strained by +2.1% and +2.1% in the plane and −2.1% along its normal", "values": {"valence_offset_eV": -1.44, "conduction_offset_eV": -2.27, "work_of_separation_J_per_m2": 0.49, "shortest_distance_across_A": 2.74, "interface_dipole_eV": -1.06, "alignment": "staggered (type II), with the lower conduction edge in BiOF and the higher valence edge in CaHCl"}, "standard_errors": {}, "definitions": {"valence_offset_eV": "The film's valence edge less the substrate's.", "conduction_offset_eV": "The film's conduction edge less the substrate's.", "work_of_separation_J_per_m2": "The energy to part the interface into two relaxed slabs, with the film still strained.", "shortest_distance_across_A": "The shortest distance between an atom of the substrate and one of the film.", "interface_dipole_eV": "How far joining raises the film's levels against the substrate's, from where a common vacuum level puts them."}, "search": ["the learned potential PET-MAD, with D3's dispersion, relaxed 32 placings, and has a work of separation of 0.67 J/m² for this one", "CaHCl ends, before relaxing and in one cell of its face, in Cl, Ca at 1.1 Å, H₂ at 2.4 Å", "BiOF ends, before relaxing and in one cell of its face, in F, Bi at 0.8 Å, O₂ at 2.1 Å"], "other_endings": [], "bonding": "shortest distance across 2.74 Å (F–Ca, the film's atom first); contacts within 1.17 times their covalent radii and 0.7 Å of both atoms' shortest: none", "structure": {"cell_A": [[3.808, 0.0, 0.0], [0.0, 3.808, 0.0], [0.0, 0.0, 50.4]], "symbols": "Cl Ca H H Ca Cl Cl Ca H H Ca Cl Cl Ca H H Ca Cl F Bi O O Bi F F Bi O O Bi F F Bi O O Bi F", "substrate_atoms": 18, "positions_from_the_learned_potential_A": [[1.91, 0.01, 6.83], [0.0, 1.91, 7.97], [3.81, 0.0, 9.28], [1.9, 1.91, 9.28], [1.9, 0.0, 10.59], [0.0, 1.9, 11.65], [1.9, 0.0, 13.7], [0.0, 1.9, 14.76], [0.0, 0.0, 16.08], [1.9, 1.9, 16.08], [1.9, 0.0, 17.4], [0.0, 1.9, 18.46], [1.9, 0.0, 20.51], [3.81, 1.9, 21.64], [0.0, 3.8, 22.89], [1.9, 1.91, 22.89], [1.9, 0.0, 24.27], [3.81, 1.89, 25.12], [0.19, 2.88, 43.57], [1.71, 0.61, 42.73], [3.76, 0.74, 41.44], [1.86, 2.65, 41.44], [3.68, 2.58, 40.18], [2.03, 0.89, 39.29], [3.8, 2.67, 37.49], [1.89, 0.77, 36.64], [3.8, 0.77, 35.37], [1.89, 2.68, 35.37], [3.8, 2.67, 34.1], [1.89, 0.77, 33.25], [0.01, 2.41, 31.39], [1.9, 0.88, 30.59], [3.81, 0.76, 29.27], [1.9, 2.67, 29.31], [3.8, 2.76, 28.04], [1.9, 0.08, 26.78]], "relaxed_positions_A": [[1.91, 0.01, 6.83], [0.0, 1.91, 7.97], [3.81, 0.0, 9.28], [1.9, 1.91, 9.28], [1.9, 0.0, 10.59], [0.0, 1.9, 11.65], [1.9, 0.0, 13.7], [0.0, 1.9, 14.76], [0.0, 0.0, 16.08], [1.9, 1.9, 16.08], [1.9, 0.0, 17.4], [0.0, 1.9, 18.46], [1.9, 0.0, 20.51], [3.81, 1.91, 21.56], [-0.0, 3.82, 22.88], [1.9, 1.91, 22.87], [1.9, 0.01, 24.2], [3.81, 1.9, 25.16], [0.2, 2.8, 43.61], [1.72, 0.53, 42.76], [3.77, 0.66, 41.48], [1.87, 2.57, 41.48], [3.69, 2.5, 40.21], [2.04, 0.81, 39.32], [3.81, 2.59, 37.53], [1.9, 0.69, 36.67], [3.81, 0.69, 35.41], [1.9, 2.6, 35.41], [3.81, 2.59, 34.14], [1.9, 0.69, 33.29], [-0.0, 2.4, 31.48], [1.9, 0.8, 30.61], [3.8, 0.71, 29.32], [1.9, 2.61, 29.36], [3.8, 2.72, 28.07], [1.9, 0.12, 26.94]], "largest_force_eV_per_A": 0.048}, "notes_on_the_results": {"warnings": ["The comparison with measurements had no search of the whole zone, and took every spin–orbit shift from r²SCAN, so it doesn't test how the edges of BiOF are found here."]}, "run_times": ["structure search with the learned potential PET-MAD and D3 (36 atoms): 95 s on 16 vCPUs (AMD EPYC).", "r²SCAN+rVV10 potentials and edges of a bulk crystal in our DFT code, 2 runs (6 atoms): 4 s each on 16 vCPUs (AMD EPYC).", "HSE06 band edges of a bulk crystal in our DFT code, 2 runs (6 atoms): 6 s each on 16 vCPUs (AMD EPYC).", "r²SCAN+rVV10 relaxation of a slab in our DFT code, 3 runs (18 to 36 atoms): 11 to 137 s each on 16 vCPUs (AMD EPYC, Intel Xeon).", "r²SCAN+rVV10 single point of a slab in our DFT code, 3 runs (18 to 36 atoms): 6 to 35 s each on 16 vCPUs (AMD EPYC, Intel Xeon).", "HSE06 band edges of CaHCl, at listed points and over the zone, in our DFT code (6 atoms): 10 s on 16 vCPUs (AMD EPYC).", "HSE06 band edges of BiOF, at listed points and over the zone, in our DFT code (6 atoms): 12 s on 16 vCPUs (AMD EPYC).", "HSE06 band edges of BiOF over the zone, without and with spin–orbit coupling, each started from r²SCAN, in our DFT code (6 atoms): 38 s on 16 vCPUs (Intel Xeon)."]}